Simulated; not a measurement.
{"subject": "Diffusion of Al's own atoms along the coincidence interface of Al(111) with N-terminated TiN(111)", "series": ["Solutes and the host's own atoms diffusing along the coincidence interface of Al(111) with N-terminated TiN(111), in which the moving element changes", "Diffusion of the host's own atoms along interfaces of Al (fcc), in which the liner or cap changes"], "method": "Plane-wave PAW r²SCAN, at a cutoff of 510 eV, with no spin–orbit coupling, zero-point energy, tunnelling or entropy. The periodic cell has 483 sites and one defect, 17.6 Å from its images. Its size is fixed, as are the atoms at its second interface, 12.8 Å away through the Al and 8.8 Å on the other side. The perfect crystal's cell has 108 sites, and meshes that are about as dense. A learned potential proposed the defect's forms and the hops between them, some of several atoms at once, from 4.5 Å into the Al, where heights are negative, to 1.0 Å beyond the interface. An optimiser of ours then relaxed on r²SCAN's forces the forms that might be lowest, and the forms and saddles of the lowest routes, aiming at 0.03 eV/Å, on 2 k-points and with a Gaussian smearing of 0.25 eV. Those runs had no spin. Hops in which atoms pass from site to site in a ring round the cell were left out. Each relaxed hop was traced from end to end, in steps that move no atom by more than about 1 Å, so a short one may have no points but its ends and its top. No frequencies were calculated. Each energy is a single point on 9 k-points, with a search for lower electronic states, extrapolated from a smearing of 0.15 eV. There the program solves a few k-points and interpolates to the rest, and the search's trials take a coarser mesh. The other methods are such single points on r²SCAN's deciding structures, on 9 k-points, scaled to their own volume of Al: PBEsol (480 eV, lengths × 1.0048) and RPBE (480 eV, lengths × 1.0177). Lengths, charges and moments are r²SCAN's. A route is a chain of hops that carries the defect on without end, at least partly along the named direction, and its migration barrier is its highest point over that defect's lowest form. An activation energy adds the cost of forming that defect, with the host's atoms taken from or given to the perfect crystal.", "known_errors": "In random cases without a gap, a second search, twice as hard and on another potential, changed the easiest direction's value by 0.03 eV on average (2% of the mean value), and by over 0.1 eV in 4 of 32, and the other direction's by 0.02 eV on average (1% of the mean value), and by over 0.1 eV in 3 of 32. In tests, mostly of metals' grain boundaries, a new search in a cell of about twice the area changed the easiest direction's value by 0.15 eV on average (8% of the mean value), and by over 0.1 eV in 7 of 12, and the other direction's by 0.13 eV on average (6% of the mean value), and by over 0.1 eV in 3 of 11. One ordered boundary or interface at 0 K isn't a real one, which is more disordered and has many routes.", "lab_check": "This sort missed its lab check, of activation energies along wires' interfaces. Differences between liners or caps were off by 0.39 eV, or 128% of their measured size. Real liners and caps are often amorphous, and ours are crystals.", "clean_interface": {"method": "r²SCAN", "surface_cells_of_wire_and_partner": [13, 12], "angle_between_their_shortest_lattice_vectors_deg": 16.1, "wire_strain_percent": 0, "partner_principal_strains_percent": [-1.7, -1.7], "wire_thickness_A": 12.8, "partner_thickness_A": 8.8, "wire_atoms_in_a_full_layer": 13, "wire_atoms_added_at_the_interface": -1, "wires_outer_layers": [{"atoms": 12, "spacing_from_the_partners_first_layer_A": 1.0}], "pairs_across_the_interface": {"Al-N": {"shortest_A": 1.94, "within_2.3_A": {"pairs_per_nm2": 40.1, "mean_A": 1.97}}, "Al-Ti": {"shortest_A": 2.93, "within_3.37_A": {"pairs_per_nm2": 40.1, "mean_A": 2.97}}}, "work_of_separation_J_m2": 4.32, "parted_face": "The faces keep the interface's own arrangement or number of atoms, so they aren't both perfect.", "work_of_adhesion_against_a_perfect_face_J_m2": 3.92, "work_of_parting_one_layer_within_the_wire_J_m2": 2.13, "found_by": "learned potentials' searches over translations and the number of the wire's atoms, with the lowest forms relaxed in r²SCAN. The orientation and termination were chosen, and the interface was kept sharp."}, "doubts": ["This cell has three times the area of our usual one for this interface, in which a defect can join its own image, so other movers' values in that one aren't strictly comparable."], "in_the_perfect_crystal": [{"defect": "the Al vacancy", "searched": {"PET-MAD": {"starts": 5, "forms": 1, "paths": 1}, "r²SCAN": {"forms": 1, "paths": 1}}, "forms": [{"form": "A", "emptiest_Al_site_before_it_was_emptied": {"neighbours_A": {"Al": [2.82, 2.82, 2.82, 2.82, 2.82, 2.82, 2.82, 2.82, 2.82, 2.82, 2.82, 2.82]}, "next_atom_beyond_those_A": 3.99, "Voronoi_volume_A3": 15.9}, "nearest_atom_to_that_site_now_A": 2.78, "over_the_lowest_form_eV": {"r²SCAN": 0.0}}], "formation_energy_eV": {"r²SCAN": 0.74, "PBEsol": 0.76, "RPBE": 0.65}, "main_hops": [{"hop": 1, "between_forms": ["A", "A"], "atoms_that_move_A": [["Al", 2.74]], "Al_at_the_top": {"neighbours_A": {"Al": [2.58, 2.59, 2.59, 2.59, 3.06, 3.06, 3.06, 3.06]}, "next_atom_beyond_those_A": 3.7, "Voronoi_volume_A3": 19.9}, "top_over_its_two_ends_eV": {"r²SCAN": [0.77, 0.77]}, "top_over_the_lowest_form_eV": {"r²SCAN": 0.77}}], "lowest_route_in_any_direction": {"hops_in_a_repeat": 1, "repeat_A": 2.83, "highest_hop": 1, "migration_barrier_eV": {"r²SCAN": 0.77, "PBEsol": 0.63, "RPBE": 0.6}}}, {"defect": "the Al interstitial", "searched": {"PET-MAD": {"starts": 32, "forms": 1, "paths": 62}, "r²SCAN": {"forms": 1, "paths": 1, "further_tops_looked_at": 1}}, "forms": [{"form": "A", "Al_atom_farthest_off_a_site": {"neighbours_A": {"Al": [2.35, 2.48, 2.49, 2.49, 2.49, 2.78, 2.93, 2.93, 2.94, 2.95]}, "next_atom_beyond_those_A": 4.03, "Voronoi_volume_A3": 14.0, "from_the_nearest_Al_site_A": 1.18}, "host_atoms_well_off_their_sites": 2, "over_the_lowest_form_eV": {"r²SCAN": 0.0}}], "formation_energy_eV": {"r²SCAN": 3.59, "PBEsol": 3.03, "RPBE": 2.84}, "main_hops": [{"hop": 1, "between_forms": ["A", "A"], "atoms_that_move_A": [["Al", 1.16], ["Al", 0.9], ["Al", 0.9]], "Al_at_the_top": {"neighbours_A": {"Al": [2.39, 2.39, 2.47, 2.47, 2.58, 2.58, 2.87, 2.88]}, "next_atom_beyond_those_A": 3.49, "Voronoi_volume_A3": 14.0}, "top_over_its_two_ends_eV": {"r²SCAN": [0.14, 0.14]}, "top_over_the_lowest_form_eV": {"r²SCAN": 0.14}}], "lowest_route_in_any_direction": {"hops_in_a_repeat": 2, "repeat_A": 3.99, "highest_hop": 1, "migration_barrier_eV": {"r²SCAN": 0.14, "PBEsol": 0.11, "RPBE": 0.11}}}], "at_the_interface": [{"defect": "the Al vacancy", "searched": {"PET-MAD": {"starts": 41, "forms": 9, "paths": 56}, "r²SCAN": {"forms": 9, "paths": 3, "further_tops_looked_at": 3}}, "forms": [{"form": "A", "emptiest_Al_site_before_it_was_emptied": {"height_A": -0.46, "neighbours_A": {"N": [1.94, 1.94, 1.98]}, "next_atom_beyond_those_A": 2.58, "Voronoi_volume_A3": 12.8}, "nearest_atom_to_that_site_now_A": 2.08, "over_the_lowest_form_eV": {"r²SCAN": 0.0}}, {"form": "B", "emptiest_Al_site_before_it_was_emptied": {"height_A": -0.52, "neighbours_A": {"N": [1.96, 1.98, 2.01]}, "next_atom_beyond_those_A": 2.7, "Voronoi_volume_A3": 12.5}, "nearest_atom_to_that_site_now_A": 2.13, "over_the_lowest_form_eV": {"r²SCAN": 0.05}}, {"form": "C", "emptiest_Al_site_before_it_was_emptied": {"height_A": -0.5, "neighbours_A": {"N": [1.95, 1.98, 1.98]}, "next_atom_beyond_those_A": 2.61, "Voronoi_volume_A3": 12.6}, "nearest_atom_to_that_site_now_A": 2.1, "over_the_lowest_form_eV": {"r²SCAN": 0.07}}, {"form": "D", "emptiest_Al_site_before_it_was_emptied": {"height_A": -2.9, "neighbours_A": {"Al": [2.7, 2.72, 2.78, 2.8, 2.8, 2.8, 2.81, 2.86, 2.86, 2.94, 3.03, 3.14], "N": [3.42]}, "next_atom_beyond_those_A": 3.94, "Voronoi_volume_A3": 16.3}, "nearest_atom_to_that_site_now_A": 2.6, "over_the_lowest_form_eV": {"r²SCAN": 0.2}}, {"form": "E", "emptiest_Al_site_before_it_was_emptied": {"height_A": -2.97, "neighbours_A": {"Al": [2.58, 2.73, 2.77, 2.78, 2.78, 2.79, 2.81, 2.82, 2.82, 2.94]}, "next_atom_beyond_those_A": 3.47, "Voronoi_volume_A3": 16.4}, "nearest_atom_to_that_site_now_A": 2.46, "over_the_lowest_form_eV": {"r²SCAN": 0.31}}, {"form": "F", "emptiest_Al_site_before_it_was_emptied": {"height_A": -2.86, "neighbours_A": {"Al": [2.7, 2.72, 2.79, 2.79, 2.8, 2.8, 2.84, 2.85, 2.86, 2.9, 2.94]}, "next_atom_beyond_those_A": 3.35, "Voronoi_volume_A3": 16.3}, "nearest_atom_to_that_site_now_A": 2.47, "over_the_lowest_form_eV": {"r²SCAN": 0.36}}, {"form": "G", "emptiest_Al_site_before_it_was_emptied": {"height_A": -2.87, "neighbours_A": {"Al": [2.61, 2.75, 2.78, 2.79, 2.8, 2.81, 2.82, 2.86, 2.88, 2.94, 3.05, 3.26]}, "next_atom_beyond_those_A": 3.62, "Voronoi_volume_A3": 16.3}, "nearest_atom_to_that_site_now_A": 2.53, "over_the_lowest_form_eV": {"r²SCAN": 0.44}}, {"form": "H", "emptiest_Al_site_before_it_was_emptied": {"height_A": -2.8, "neighbours_A": {"Al": [2.81, 2.81, 2.81, 2.83, 2.83, 2.83, 2.84, 2.84, 2.84, 2.85, 2.85, 2.85]}, "next_atom_beyond_those_A": 3.73, "Voronoi_volume_A3": 16.0}, "nearest_atom_to_that_site_now_A": 2.71, "over_the_lowest_form_eV": {"r²SCAN": 0.6}}], "formation_energy_eV": {"r²SCAN": 0.32, "PBEsol": 0.64, "RPBE": 0.32}, "main_hops": [{"hop": 1, "between_forms": ["D", "E"], "atoms_that_move_A": [["Al", 2.41]], "Al_at_the_top": {"height_A": -2.78, "neighbours_A": {"Al": [2.62, 2.65, 2.7, 2.71, 2.8, 2.96, 3.0, 3.21, 3.23]}, "next_atom_beyond_those_A": 3.5, "Voronoi_volume_A3": 19.5}, "top_over_its_two_ends_eV": {"r²SCAN": [0.25, 0.14]}, "top_over_the_lowest_form_eV": {"r²SCAN": 0.45}}, {"hop": 2, "between_forms": ["D", "D"], "atoms_that_move_A": [["Al", 2.78]], "Al_at_the_top": {"height_A": -2.83, "neighbours_A": {"Al": [2.57, 2.65, 2.65, 2.69, 2.91, 2.97, 3.0, 3.02, 3.24]}, "next_atom_beyond_those_A": 3.46, "Voronoi_volume_A3": 19.6}, "top_over_its_two_ends_eV": {"r²SCAN": [0.37, 0.37]}, "top_over_the_lowest_form_eV": {"r²SCAN": 0.57}}, {"hop": 3, "between_forms": ["E", "E"], "atoms_that_move_A": [["Al", 2.68]], "Al_at_the_top": {"height_A": -2.78, "neighbours_A": {"Al": [2.58, 2.61, 2.63, 2.67, 2.9, 3.09, 3.16, 3.24]}, "next_atom_beyond_those_A": 3.34, "Voronoi_volume_A3": 19.6}, "top_over_its_two_ends_eV": {"r²SCAN": [0.32, 0.32]}, "top_over_the_lowest_form_eV": {"r²SCAN": 0.62}}], "lowest_route_along_[-101]": {"hops_in_a_repeat": 4, "repeat_A": {"[-101]": 2.83, "[1-21]": 9.79}, "highest_hop": 3, "migration_barrier_eV": {"r²SCAN": 0.62, "PBEsol": 0.3, "RPBE": 0.54}}, "lowest_route_along_[1-21]": {"hops_in_a_repeat": 4, "repeat_A": {"[-101]": 2.83, "[1-21]": 9.79}, "highest_hop": 3, "migration_barrier_eV": {"r²SCAN": 0.62, "PBEsol": 0.3, "RPBE": 0.54}}}, {"defect": "the Al interstitial", "searched": {"PET-MAD": {"starts": 163, "forms": 10, "paths": 24}, "r²SCAN": {"forms": 5, "paths": 1}}, "forms": [{"form": "A", "Al_atom_farthest_off_a_site": {"height_A": -2.54, "neighbours_A": {"Al": [2.47, 2.47, 2.47, 2.69, 2.7, 2.7, 2.7]}, "next_atom_beyond_those_A": 3.09, "Voronoi_volume_A3": 15.4, "from_the_nearest_Al_site_A": 1.68}, "host_atoms_well_off_their_sites": 4, "over_the_lowest_form_eV": {"r²SCAN": 0.0}}, {"form": "B", "Al_atom_farthest_off_a_site": {"height_A": -2.73, "neighbours_A": {"Al": [2.45, 2.45, 2.45, 2.8, 2.81, 2.82, 2.85, 2.85, 2.85, 3.07, 3.07, 3.09]}, "next_atom_beyond_those_A": 3.68, "Voronoi_volume_A3": 14.6, "from_the_nearest_Al_site_A": 1.64}, "host_atoms_well_off_their_sites": 2, "over_the_lowest_form_eV": {"r²SCAN": 0.09}}, {"form": "C", "Al_atom_farthest_off_a_site": {"height_A": -4.28, "neighbours_A": {"Al": [2.4, 2.49, 2.5, 2.54, 2.56, 2.68, 2.68, 2.91]}, "next_atom_beyond_those_A": 3.1, "Voronoi_volume_A3": 14.3, "from_the_nearest_Al_site_A": 1.29}, "host_atoms_well_off_their_sites": 2, "over_the_lowest_form_eV": {"r²SCAN": 0.92}}, {"form": "D", "Al_atom_farthest_off_a_site": {"height_A": -1.42, "neighbours_A": {"N": [1.99], "Al": [2.36, 2.37, 2.39, 2.42, 2.5, 2.63]}, "next_atom_beyond_those_A": 3.08, "Voronoi_volume_A3": 12.8, "from_the_nearest_Al_site_A": 1.85}, "host_atoms_well_off_their_sites": 1, "over_the_lowest_form_eV": {"r²SCAN": 1.75}}, {"form": "E", "Al_atom_farthest_off_a_site": {"height_A": -1.34, "neighbours_A": {"N": [1.94], "Al": [2.36, 2.39, 2.39, 2.49, 2.49, 2.55]}, "next_atom_beyond_those_A": 3.25, "Voronoi_volume_A3": 12.8, "from_the_nearest_Al_site_A": 1.69}, "host_atoms_well_off_their_sites": 2, "over_the_lowest_form_eV": {"r²SCAN": 1.83}}], "formation_energy_eV": {"r²SCAN": 2.07, "PBEsol": 1.74, "RPBE": 1.7}, "main_hops": [{"hop": 1, "between_forms": ["B", "A"], "atoms_that_move_A": [["Al", 1.28], ["Al", 1.24], ["Al", 1.17]], "Al_at_the_top": {"height_A": -2.68, "neighbours_A": {"Al": [2.47, 2.49, 2.67, 2.68, 2.69, 2.74, 2.76, 2.88, 3.18, 3.21, 3.22]}, "next_atom_beyond_those_A": 3.59, "Voronoi_volume_A3": 15.6}, "top_over_its_two_ends_eV": {"r²SCAN": [0.04, 0.13]}, "top_over_the_lowest_form_eV": {"r²SCAN": 0.13}}], "lowest_route_along_[-101]": {"hops_in_a_repeat": 2, "repeat_A": {"[-101]": 7.06, "[1-21]": 7.34}, "highest_hop": 1, "migration_barrier_eV": {"r²SCAN": 0.13, "PBEsol": 0.1, "RPBE": 0.08}}, "lowest_route_along_[1-21]": {"hops_in_a_repeat": 2, "repeat_A": {"[-101]": 7.06, "[1-21]": 7.34}, "highest_hop": 1, "migration_barrier_eV": {"r²SCAN": 0.13, "PBEsol": 0.1, "RPBE": 0.08}}}], "result": {"in the perfect crystal": {"carried_in_r²SCAN_by": "the Al vacancy", "activation_energy_eV": {"r²SCAN": 1.52, "PBEsol": 1.39, "RPBE": 1.24}}, "along [-101]": {"carried_in_r²SCAN_by": "the Al vacancy", "activation_energy_eV": {"r²SCAN": 0.95, "PBEsol": 0.94, "RPBE": 0.85}}, "along [1-21]": {"carried_in_r²SCAN_by": "the Al vacancy", "activation_energy_eV": {"r²SCAN": 0.95, "PBEsol": 0.94, "RPBE": 0.85}}, "easiest_direction_less_the_perfect_crystal_eV": {"r²SCAN": -0.57, "PBEsol": -0.45, "RPBE": -0.39}, "agreement": "The methods agree on the sign. In r²SCAN, PBEsol and RPBE the activation energy is lower along the interface. They span 0.18 eV, or 32% of the largest.", "log10_rates": {"about": "The common logarithm of (kT/h) exp(−E/kT), per second, with that activation energy as E. The prefactor is assumed, and entropies and correlation are left out, so it may be off by a few powers of ten.", "at_100_C": {"easiest direction": {"r²SCAN": 0.1, "PBEsol": 0.2, "RPBE": 1.4, "spread": 1.3}, "perfect crystal": {"r²SCAN": -7.6, "PBEsol": -5.9, "RPBE": -3.9, "spread": 3.7}}, "at_400_C": {"easiest direction": {"r²SCAN": 6.0, "PBEsol": 6.1, "RPBE": 6.8, "spread": 0.8}, "perfect crystal": {"r²SCAN": 1.8, "PBEsol": 2.7, "RPBE": 3.9, "spread": 2.1}}}}, "structures": {"of": "the Al vacancy, at the interface, relaxed in r²SCAN", "cell_A": [[-12.7122, -12.2323, 0.0], [4.2374, -17.1252, 0.0], [0.0, 0.0, 21.6104]], "interface_at_z_A": 10.81, "symbols": "Ti Ti Ti Ti Ti Ti Ti Ti Ti Ti Ti Ti N N N N N N N N N N N N Ti Ti Ti Ti Ti Ti Ti Ti Ti Ti Ti Ti N N N N N N N N N N N N Ti Ti Ti Ti Ti Ti Ti Ti Ti Ti Ti Ti N N N N N N N N N N N N Al Al Al Al Al Al Al Al Al Al Al Al Al Al Al Al Al Al Al Al Al Al Al Al Al Al Al Al Al Al Al Al Al Al Al Al Al Al Al N N N N N N N N N N N N Ti Ti Ti Ti Ti Ti Ti Ti Ti Ti Ti Ti N N N N N N N N N N N N Ti Ti Ti Ti Ti Ti Ti Ti Ti Ti Ti Ti N N N N N N N N N N N N N N N N N N N N N N N N Ti Ti Ti Ti Ti Ti Ti Ti Ti Ti Ti Ti N N N N N N N N N N N N Ti Ti Ti Ti Ti Ti Ti Ti Ti Ti Ti Ti N N N N N N N N N N N N N N N N N N N N N N N N Ti Ti Ti Ti Ti Ti Ti Ti Ti Ti Ti Ti N N N N N N N N N N N N Ti Ti Ti Ti Ti Ti Ti Ti Ti Ti Ti Ti N N N N N N N N N N N N Al Al Al Al Al Al Al Al Al Al Al Al Al Al Al Al Al Al Al Al Al Al Al Al Al Al Al Al Al Al Al Al Al Al Al Al Al Al Al Al Al Al Al Al Al Al Al Al Al Al Al Al Al Al Al Al Al Al Al Al Al Al Al Al Al Al Al Al Al Al Al Al Al Al Al Al Al Al Al Al Al Al Al Al Al Al Al Al Al Al Al Al Al Al Al Al Al Al Al Al Al Al Al Al Al Al Al Al Al Al Al Al Al Al Al Al Al Al Al Al Al Al Al Al Al Al Al Al Al Al Al Al Al Al Al Al Al Al Al Al Al Al Al Al Al Al Al Al Al Al Al Al Al Al Al Al Al Al Al Al Al Al Al Al Al Al Al Al Al Al Al Al Al Al Al Al Al Al Al Al Al Al Al Al Al Al Al Al Al Al Al", "lowest_form_A": [[-0.49, -12.23, 17.59], [-6.82, -18.34, 17.53], [-3.24, -11.44, 17.65], [-2.64, -14.3, 17.65], [0.24, -15.1, 17.53], [-6.11, -10.62, 17.59], [-5.42, -13.4, 17.65], [-1.92, -17.12, 17.65], [-8.22, -12.6, 17.65], [-7.55, -15.49, 17.53], [-4.7, -16.29, 17.59], [-11.04, -11.86, 17.65], [-2.05, -12.72, 18.86], [1.46, -16.29, 18.96], [-4.91, -11.73, 18.86], [-4.34, -14.69, 18.86], [-1.33, -15.52, 18.89], [-0.65, -18.29, 18.88], [-7.13, -13.92, 18.89], [-3.6, -17.51, 18.88], [-9.87, -13.12, 18.88], [0.7, -13.5, 18.96], [-6.4, -16.69, 18.96], [-5.66, -19.48, 18.89], [2.33, -2.45, 17.59], [-3.99, -8.55, 17.53], [-0.42, -1.65, 17.65], [0.19, -4.51, 17.65], [3.06, -5.31, 17.53], [-3.28, -0.83, 17.59], [-2.59, -3.61, 17.65], [0.9, -7.34, 17.65], [-5.39, -2.82, 17.65], [-4.72, -5.7, 17.53], [-1.88, -6.5, 17.59], [-8.22, -2.07, 17.65], [0.77, -2.93, 18.86], [4.28, -6.5, 18.96], [-2.08, -1.94, 18.86], [-1.51, -4.91, 18.86], [1.5, -5.74, 18.89], [2.17, -8.51, 18.88], [-4.31, -4.13, 18.89], [-0.78, -7.73, 18.88], [-7.04, -3.33, 18.88], [3.53, -3.72, 18.96], [-3.57, -6.9, 18.96], [-2.84, -9.69, 18.89], [5.16, 7.34, 17.59], [-1.17, 1.24, 17.53], [2.41, 8.13, 17.65], [3.01, 5.27, 17.65], [5.89, 4.47, 17.53], [-0.46, 8.96, 17.59], [0.23, 6.18, 17.65], [3.73, 2.45, 17.65], [-2.57, 6.97, 17.65], [-1.9, 4.08, 17.53], [0.95, 3.28, 17.59], [-5.39, 7.71, 17.65], [3.6, 6.85, 18.86], [7.1, 3.29, 18.96], [0.74, 7.85, 18.86], [1.31, 4.88, 18.86], [4.32, 4.05, 18.89], [5.0, 1.28, 18.88], [-1.48, 5.65, 18.89], [2.05, 2.06, 18.88], [-4.22, 6.45, 18.88], [6.35, 6.07, 18.96], [-0.74, 2.88, 18.96], [-0.01, 0.09, 18.89], [-8.0, -17.12, 20.02], [-8.74, -14.35, 19.95], [-10.59, -12.53, 20.55], [-5.23, -17.88, 19.95], [-6.02, -15.05, 19.94], [-7.86, -11.88, 20.55], [-2.73, -17.18, 20.55], [-3.58, -14.6, 20.59], [-5.2, -12.42, 20.59], [-0.16, -16.7, 19.95], [-0.9, -14.0, 19.94], [-2.51, -12.11, 20.59], [2.69, -17.43, 19.94], [-5.18, -7.34, 20.02], [-5.91, -4.56, 19.95], [-7.76, -2.74, 20.55], [-2.41, -8.09, 19.95], [-3.2, -5.26, 19.94], [-5.04, -2.09, 20.55], [0.1, -7.39, 20.55], [-0.76, -4.81, 20.59], [-2.38, -2.64, 20.59], [2.67, -6.91, 19.95], [1.92, -4.21, 19.94], [0.32, -2.33, 20.59], [5.52, -7.64, 19.94], [-2.35, 2.45, 20.02], [-3.08, 5.22, 19.95], [-4.94, 7.04, 20.55], [0.42, 1.69, 19.95], [-0.38, 4.52, 19.94], [-2.22, 7.7, 20.55], [2.92, 2.39, 20.55], [2.06, 4.97, 20.59], [0.45, 7.15, 20.59], [5.5, 2.87, 19.95], [4.75, 5.57, 19.94], [3.14, 7.46, 20.59], [8.34, 2.14, 19.94], [1.4, -16.3, 11.3], [-2.12, -12.63, 11.32], [-1.42, -15.48, 11.3], [-0.71, -18.34, 11.3], [-4.95, -11.82, 11.33], [-4.24, -14.68, 11.31], [-3.53, -17.54, 11.3], [-7.03, -13.78, 11.44], [-6.29, -16.79, 11.44], [-2.84, -9.79, 11.31], [-9.88, -13.04, 11.3], [-9.27, -15.9, 11.44], [-7.98, -17.05, 12.68], [-1.65, -11.0, 12.73], [-0.95, -13.85, 12.74], [-0.24, -16.72, 12.74], [-4.46, -10.2, 12.75], [-3.77, -13.04, 12.75], [-3.06, -15.89, 12.73], [-6.58, -12.22, 12.76], [-5.94, -15.1, 12.67], [-5.15, -17.95, 12.76], [-2.35, -18.75, 12.73], [-8.66, -14.3, 12.67], [0.22, -15.08, 13.91], [-3.29, -11.42, 13.93], [-2.6, -14.27, 13.92], [-1.89, -17.12, 13.92], [0.94, -17.94, 13.92], [-5.41, -13.45, 13.92], [-4.71, -16.3, 13.91], [-8.24, -12.63, 13.91], [-7.53, -15.48, 13.91], [-6.82, -18.35, 13.9], [-11.05, -11.82, 13.92], [-10.35, -14.67, 13.91], [-9.17, -15.91, 15.12], [-12.7, -12.24, 15.15], [-2.11, -12.64, 15.16], [-1.42, -15.5, 15.15], [1.42, -16.3, 15.13], [-4.93, -11.8, 15.18], [-4.24, -14.68, 15.17], [-0.7, -18.34, 15.16], [-7.06, -13.85, 15.14], [-6.36, -16.72, 15.12], [-3.52, -17.54, 15.17], [-9.88, -13.05, 15.17], [-0.95, -13.88, 16.39], [-4.45, -10.19, 16.4], [-3.76, -13.04, 16.42], [-3.07, -15.9, 16.4], [-0.24, -16.72, 16.39], [-6.59, -12.22, 16.4], [-5.89, -15.06, 16.39], [-2.35, -18.76, 16.42], [-8.71, -14.26, 16.39], [-8.0, -17.12, 16.36], [-5.17, -17.94, 16.39], [-11.52, -13.46, 16.4], [4.23, -6.51, 11.3], [0.7, -2.83, 11.34], [1.41, -5.7, 11.31], [2.12, -8.55, 11.3], [-2.13, -2.04, 11.32], [-1.4, -4.9, 11.32], [-0.7, -7.75, 11.3], [-4.22, -4.08, 11.3], [-3.52, -6.94, 11.3], [-0.01, -0.0, 11.3], [-7.06, -3.25, 11.3], [-6.34, -6.1, 11.3], [-5.17, -7.33, 12.74], [1.17, -1.22, 12.74], [1.86, -4.07, 12.77], [2.59, -6.92, 12.74], [-1.64, -0.42, 12.74], [-0.94, -3.26, 12.75], [-0.23, -6.1, 12.74], [-3.76, -2.45, 12.73], [-3.05, -5.29, 12.74], [-2.34, -8.15, 12.74], [0.47, -8.97, 12.73], [-5.88, -4.47, 12.74], [3.06, -5.3, 13.9], [-0.47, -1.63, 13.93], [0.22, -4.49, 13.94], [0.94, -7.34, 13.92], [3.77, -8.15, 13.91], [-2.59, -3.66, 13.93], [-1.88, -6.52, 13.92], [-5.41, -2.84, 13.92], [-4.7, -5.69, 13.91], [-3.99, -8.56, 13.91], [-8.22, -2.05, 13.93], [-7.53, -4.89, 13.92], [-6.34, -6.12, 15.13], [-9.87, -2.46, 15.16], [0.7, -2.86, 15.17], [1.39, -5.71, 15.16], [4.24, -6.51, 15.14], [-2.12, -2.03, 15.16], [-1.42, -4.89, 15.16], [2.12, -8.55, 15.16], [-4.24, -4.06, 15.16], [-3.54, -6.93, 15.13], [-0.71, -7.75, 15.16], [-7.06, -3.26, 15.16], [1.87, -4.09, 16.39], [-1.63, -0.41, 16.39], [-0.94, -3.26, 16.43], [-0.25, -6.12, 16.4], [2.58, -6.94, 16.39], [-3.77, -2.43, 16.4], [-3.07, -5.28, 16.4], [0.47, -8.97, 16.42], [-5.88, -4.47, 16.39], [-5.18, -7.34, 16.36], [-2.34, -8.16, 16.39], [-8.7, -3.67, 16.4], [7.05, 3.27, 11.31], [3.53, 6.95, 11.32], [4.24, 4.1, 11.31], [4.94, 1.23, 11.3], [0.7, 7.75, 11.32], [1.43, 4.89, 11.32], [2.13, 2.03, 11.3], [-1.4, 5.71, 11.3], [-0.7, 2.84, 11.3], [2.81, 9.78, 11.31], [-4.23, 6.53, 11.3], [-3.52, 3.69, 11.3], [-2.35, 2.45, 12.74], [4.0, 8.57, 12.74], [4.7, 5.72, 12.74], [5.41, 2.86, 12.74], [1.19, 9.38, 12.75], [1.89, 6.53, 12.75], [2.6, 3.69, 12.74], [-0.93, 7.34, 12.73], [-0.22, 4.5, 12.74], [0.48, 1.64, 12.74], [3.31, 0.82, 12.73], [-3.06, 5.31, 12.73], [5.88, 4.49, 13.91], [2.36, 8.15, 13.93], [3.06, 5.3, 13.93], [3.76, 2.44, 13.92], [6.6, 1.65, 13.93], [0.24, 6.13, 13.93], [0.95, 3.26, 13.92], [-2.59, 6.94, 13.92], [-1.88, 4.09, 13.91], [-1.17, 1.22, 13.91], [-5.4, 7.75, 13.92], [-4.71, 4.9, 13.92], [-3.52, 3.66, 15.13], [-7.05, 7.34, 15.15], [3.54, 6.93, 15.16], [4.23, 4.08, 15.15], [7.07, 3.28, 15.13], [0.71, 7.76, 15.16], [1.41, 4.89, 15.16], [4.95, 1.24, 15.18], [-1.41, 5.72, 15.15], [-0.71, 2.86, 15.13], [2.12, 2.04, 15.16], [-4.23, 6.52, 15.16], [4.7, 5.7, 16.39], [1.2, 9.38, 16.39], [1.88, 6.53, 16.42], [2.58, 3.67, 16.4], [5.41, 2.86, 16.39], [-0.94, 7.35, 16.4], [-0.24, 4.51, 16.39], [3.3, 0.82, 16.42], [-3.06, 5.32, 16.39], [-2.35, 2.45, 16.36], [0.48, 1.63, 16.39], [-5.87, 6.12, 16.4], [-6.63, -18.0, 0.75], [-7.92, -15.49, 0.75], [-9.29, -13.08, 1.11], [-3.86, -18.02, 1.11], [-5.17, -15.54, 0.93], [-6.59, -13.06, 1.1], [-0.97, -17.81, 1.1], [-2.34, -15.48, 1.1], [-3.76, -13.04, 1.2], [-5.23, -10.57, 0.92], [0.44, -15.42, 0.75], [-0.89, -13.01, 0.92], [-2.36, -10.6, 1.1], [-10.81, -13.89, 3.35], [-5.19, -18.75, 3.36], [-6.6, -16.32, 3.23], [-7.99, -13.9, 3.37], [-2.35, -18.76, 3.36], [-3.78, -16.3, 3.33], [-5.18, -13.89, 3.38], [-6.57, -11.41, 3.34], [-0.91, -16.29, 3.36], [-2.32, -13.86, 3.37], [-3.77, -11.39, 3.38], [1.9, -16.3, 3.21], [0.5, -13.87, 3.22], [-9.4, -14.72, 5.65], [-10.81, -12.25, 5.65], [-5.16, -17.12, 5.62], [-6.59, -14.7, 5.64], [-7.99, -12.26, 5.65], [-2.33, -17.14, 5.63], [-3.76, -14.68, 5.66], [-5.16, -12.25, 5.68], [0.51, -17.15, 5.61], [-0.92, -14.7, 5.62], [-2.35, -12.25, 5.67], [3.32, -17.13, 5.63], [-7.98, -17.13, 5.57], [-8.0, -15.51, 7.96], [-9.38, -13.11, 7.94], [-3.75, -17.95, 7.92], [-5.24, -15.44, 7.92], [-6.6, -12.99, 7.98], [-0.9, -17.94, 7.91], [-2.4, -15.57, 7.94], [-3.76, -13.06, 8.02], [-5.04, -10.56, 7.94], [0.53, -15.56, 7.84], [-0.94, -13.2, 7.94], [-2.24, -10.64, 7.96], [-6.53, -17.89, 7.88], [-8.16, -12.7, 10.33], [-4.78, -16.33, 10.35], [-5.45, -13.5, 10.34], [-6.14, -10.61, 10.32], [-1.92, -17.09, 10.29], [-2.61, -14.23, 10.29], [-3.33, -11.44, 10.3], [3.04, -15.94, 10.34], [0.21, -15.04, 10.34], [-10.31, -14.69, 10.36], [-11.06, -11.87, 10.29], [-3.81, -8.22, 0.75], [-5.09, -5.71, 0.75], [-6.46, -3.29, 1.11], [-1.03, -8.24, 1.1], [-2.34, -5.76, 0.92], [-3.76, -3.27, 1.1], [1.86, -8.02, 1.11], [0.49, -5.69, 1.1], [-0.93, -3.26, 1.2], [-2.4, -0.79, 0.92], [3.27, -5.63, 0.75], [1.94, -3.22, 0.93], [0.47, -0.81, 1.1], [-7.99, -4.09, 3.33], [-2.37, -8.96, 3.35], [-3.77, -6.53, 3.21], [-5.17, -4.11, 3.36], [0.48, -8.97, 3.36], [-0.95, -6.52, 3.33], [-2.36, -4.1, 3.37], [-3.74, -1.62, 3.33], [1.91, -6.5, 3.37], [0.51, -4.08, 3.38], [-0.94, -1.61, 3.38], [4.72, -6.5, 3.23], [3.32, -4.09, 3.24], [-6.6, -4.92, 5.6], [-7.99, -2.46, 5.63], [-2.34, -7.33, 5.61], [-3.76, -4.91, 5.62], [-5.16, -2.46, 5.63], [0.49, -7.35, 5.64], [-0.93, -4.9, 5.67], [-2.33, -2.46, 5.67], [3.33, -7.36, 5.62], [1.91, -4.91, 5.65], [0.49, -2.47, 5.68], [6.15, -7.34, 5.64], [-5.17, -7.36, 5.54], [-5.23, -5.73, 7.83], [-6.57, -3.31, 7.91], [-0.95, -8.15, 7.92], [-2.46, -5.63, 7.94], [-3.77, -3.17, 7.95], [1.92, -8.14, 7.92], [0.42, -5.78, 7.96], [-0.92, -3.27, 8.01], [-2.2, -0.77, 7.94], [3.37, -5.76, 7.87], [1.91, -3.41, 7.98], [0.6, -0.86, 7.96], [-3.72, -8.11, 7.84], [-4.66, -5.71, 10.34], [-5.38, -2.84, 10.29], [-1.86, -6.54, 10.31], [-2.54, -3.68, 10.29], [-3.32, -0.82, 10.31], [0.93, -7.3, 10.29], [0.24, -4.44, 10.3], [-0.5, -1.66, 10.3], [5.88, -6.07, 10.4], [3.07, -5.2, 10.38], [-7.53, -4.86, 10.31], [-8.26, -2.06, 10.3], [-0.98, 1.56, 0.75], [-2.26, 4.08, 0.75], [-3.64, 6.5, 1.11], [1.8, 1.55, 1.11], [0.48, 4.03, 0.92], [-0.94, 6.52, 1.1], [4.68, 1.76, 1.11], [3.31, 4.09, 1.1], [1.89, 6.53, 1.2], [0.42, 9.0, 0.92], [6.08, 4.16, 0.75], [4.76, 6.56, 0.92], [3.29, 8.98, 1.1], [-5.17, 5.7, 3.33], [0.46, 0.82, 3.36], [-0.95, 3.25, 3.21], [-2.34, 5.68, 3.36], [3.3, 0.81, 3.37], [1.87, 3.26, 3.33], [0.47, 5.69, 3.37], [-0.92, 8.17, 3.34], [4.73, 3.27, 3.36], [3.33, 5.71, 3.37], [1.88, 8.18, 3.38], [7.54, 3.28, 3.21], [6.14, 5.7, 3.22], [-3.77, 4.87, 5.6], [-5.17, 7.33, 5.63], [0.49, 2.46, 5.61], [-0.94, 4.88, 5.62], [-2.34, 7.33, 5.63], [3.31, 2.43, 5.64], [1.89, 4.89, 5.67], [0.49, 7.33, 5.67], [6.15, 2.41, 5.61], [4.72, 4.87, 5.63], [3.3, 7.32, 5.66], [8.97, 2.44, 5.63], [-2.34, 2.43, 5.54], [-2.4, 4.06, 7.83], [-3.75, 6.49, 7.91], [1.88, 1.62, 7.92], [0.37, 4.16, 7.94], [-0.95, 6.62, 7.94], [4.74, 1.62, 7.92], [3.23, 3.99, 7.96], [1.89, 6.51, 8.01], [0.62, 9.01, 7.94], [6.17, 4.01, 7.84], [4.7, 6.36, 7.94], [3.42, 8.92, 7.96], [-0.9, 1.68, 7.84], [-1.84, 4.08, 10.34], [-2.55, 6.94, 10.29], [0.96, 3.25, 10.31], [0.28, 6.11, 10.29], [-0.48, 8.99, 10.31], [3.75, 2.47, 10.29], [3.06, 5.34, 10.29], [2.33, 8.14, 10.3], [8.69, 3.63, 10.35], [5.87, 4.53, 10.34], [-4.71, 4.92, 10.31], [-5.43, 7.72, 10.29]], "top_of_the_easiest_route_A": [[-0.49, -12.23, 17.59], [-6.82, -18.34, 17.53], [-3.24, -11.44, 17.65], [-2.64, -14.3, 17.65], [0.24, -15.1, 17.53], [-6.11, -10.62, 17.59], [-5.42, -13.4, 17.65], [-1.92, -17.12, 17.65], [-8.22, -12.6, 17.65], [-7.55, -15.49, 17.53], [-4.7, -16.29, 17.59], [-11.04, -11.86, 17.65], [-2.05, -12.72, 18.86], [1.46, -16.29, 18.96], [-4.91, -11.73, 18.86], [-4.34, -14.69, 18.86], [-1.33, -15.52, 18.89], [-0.65, -18.29, 18.88], [-7.13, -13.92, 18.89], [-3.6, -17.51, 18.88], [-9.87, -13.12, 18.88], [0.7, -13.5, 18.96], [-6.4, -16.69, 18.96], [-5.66, -19.48, 18.89], [2.33, -2.45, 17.59], [-3.99, -8.55, 17.53], [-0.42, -1.65, 17.65], [0.19, -4.51, 17.65], [3.06, -5.31, 17.53], [-3.28, -0.83, 17.59], [-2.59, -3.61, 17.65], [0.9, -7.34, 17.65], [-5.39, -2.82, 17.65], [-4.72, -5.7, 17.53], [-1.88, -6.5, 17.59], [-8.22, -2.07, 17.65], [0.77, -2.93, 18.86], [4.28, -6.5, 18.96], [-2.08, -1.94, 18.86], [-1.51, -4.91, 18.86], [1.5, -5.74, 18.89], [2.17, -8.51, 18.88], [-4.31, -4.13, 18.89], [-0.78, -7.73, 18.88], [-7.04, -3.33, 18.88], [3.53, -3.72, 18.96], [-3.57, -6.9, 18.96], [-2.84, -9.69, 18.89], [5.16, 7.34, 17.59], [-1.17, 1.24, 17.53], [2.41, 8.13, 17.65], [3.01, 5.27, 17.65], [5.89, 4.47, 17.53], [-0.46, 8.96, 17.59], [0.23, 6.18, 17.65], [3.73, 2.45, 17.65], [-2.57, 6.97, 17.65], [-1.9, 4.08, 17.53], [0.95, 3.28, 17.59], [-5.39, 7.71, 17.65], [3.6, 6.85, 18.86], [7.1, 3.29, 18.96], [0.74, 7.85, 18.86], [1.31, 4.88, 18.86], [4.32, 4.05, 18.89], [5.0, 1.28, 18.88], [-1.48, 5.65, 18.89], [2.05, 2.06, 18.88], [-4.22, 6.45, 18.88], [6.35, 6.07, 18.96], [-0.74, 2.88, 18.96], [-0.01, 0.09, 18.89], [-8.0, -17.12, 20.02], [-8.74, -14.35, 19.95], [-10.59, -12.53, 20.55], [-5.23, -17.88, 19.95], [-6.02, -15.05, 19.94], [-7.86, -11.88, 20.55], [-2.73, -17.18, 20.55], [-3.58, -14.6, 20.59], [-5.2, -12.42, 20.59], [-0.16, -16.7, 19.95], [-0.9, -14.0, 19.94], [-2.51, -12.11, 20.59], [2.69, -17.43, 19.94], [-5.18, -7.34, 20.02], [-5.91, -4.56, 19.95], [-7.76, -2.74, 20.55], [-2.41, -8.09, 19.95], [-3.2, -5.26, 19.94], [-5.04, -2.09, 20.55], [0.1, -7.39, 20.55], [-0.76, -4.81, 20.59], [-2.38, -2.64, 20.59], [2.67, -6.91, 19.95], [1.92, -4.21, 19.94], [0.32, -2.33, 20.59], [5.52, -7.64, 19.94], [-2.35, 2.45, 20.02], [-3.08, 5.22, 19.95], [-4.94, 7.04, 20.55], [0.42, 1.69, 19.95], [-0.38, 4.52, 19.94], [-2.22, 7.7, 20.55], [2.92, 2.39, 20.55], [2.06, 4.97, 20.59], [0.45, 7.15, 20.59], [5.5, 2.87, 19.95], [4.75, 5.57, 19.94], [3.14, 7.46, 20.59], [8.34, 2.14, 19.94], [1.4, -16.3, 11.31], [-2.11, -12.62, 11.33], [-1.4, -15.47, 11.31], [-0.7, -18.34, 11.3], [-4.95, -11.82, 11.33], [-4.21, -14.68, 11.33], [-3.51, -17.53, 11.31], [-7.04, -13.86, 11.3], [-6.33, -16.72, 11.31], [-2.83, -9.78, 11.3], [-9.88, -13.02, 11.31], [-9.16, -15.86, 11.3], [-7.98, -17.12, 12.72], [-1.65, -11.0, 12.74], [-0.94, -13.84, 12.75], [-0.23, -16.71, 12.74], [-4.46, -10.2, 12.75], [-3.76, -13.04, 12.75], [-3.04, -15.88, 12.74], [-6.58, -12.23, 12.74], [-5.86, -15.07, 12.74], [-5.17, -17.93, 12.72], [-2.35, -18.75, 12.73], [-8.7, -14.25, 12.74], [0.23, -15.08, 13.91], [-3.29, -11.41, 13.93], [-2.59, -14.26, 13.93], [-1.88, -17.12, 13.92], [0.94, -17.94, 13.92], [-5.41, -13.44, 13.93], [-4.7, -16.3, 13.92], [-8.24, -12.62, 13.92], [-7.52, -15.47, 13.9], [-6.81, -18.34, 13.9], [-11.05, -11.82, 13.92], [-10.35, -14.67, 13.92], [-9.17, -15.9, 15.13], [-12.7, -12.23, 15.15], [-2.11, -12.64, 15.16], [-1.42, -15.49, 15.15], [1.42, -16.29, 15.13], [-4.94, -11.81, 15.16], [-4.24, -14.67, 15.17], [-0.7, -18.34, 15.16], [-7.06, -13.84, 15.16], [-6.36, -16.71, 15.12], [-3.53, -17.53, 15.16], [-9.88, -13.04, 15.16], [-0.95, -13.87, 16.39], [-4.45, -10.19, 16.39], [-3.76, -13.04, 16.42], [-3.06, -15.9, 16.4], [-0.24, -16.72, 16.39], [-6.59, -12.22, 16.4], [-5.89, -15.06, 16.39], [-2.35, -18.75, 16.42], [-8.71, -14.25, 16.39], [-8.0, -17.12, 16.36], [-5.16, -17.94, 16.39], [-11.52, -13.45, 16.4], [4.24, -6.49, 11.28], [0.71, -2.83, 11.32], [1.43, -5.68, 11.3], [2.12, -8.54, 11.29], [-2.12, -2.04, 11.32], [-1.39, -4.89, 11.32], [-0.69, -7.74, 11.3], [-4.22, -4.08, 11.3], [-3.51, -6.94, 11.3], [-0.01, 0.0, 11.31], [-7.06, -3.25, 11.3], [-6.34, -6.09, 11.3], [-5.17, -7.33, 12.74], [1.17, -1.21, 12.74], [1.88, -4.06, 12.74], [2.6, -6.92, 12.73], [-1.64, -0.41, 12.75], [-0.93, -3.26, 12.75], [-0.22, -6.1, 12.73], [-3.75, -2.45, 12.73], [-3.04, -5.28, 12.74], [-2.34, -8.14, 12.74], [0.48, -8.96, 12.73], [-5.88, -4.47, 12.73], [3.06, -5.29, 13.9], [-0.46, -1.63, 13.93], [0.24, -4.48, 13.93], [0.95, -7.33, 13.91], [3.77, -8.14, 13.91], [-2.58, -3.66, 13.93], [-1.87, -6.52, 13.92], [-5.41, -2.84, 13.92], [-4.7, -5.69, 13.91], [-3.99, -8.56, 13.91], [-8.23, -2.03, 13.92], [-7.53, -4.88, 13.92], [-6.35, -6.12, 15.13], [-9.87, -2.44, 15.15], [0.72, -2.85, 15.16], [1.41, -5.71, 15.15], [4.25, -6.51, 15.12], [-2.11, -2.02, 15.16], [-1.41, -4.89, 15.16], [2.12, -8.55, 15.16], [-4.23, -4.06, 15.15], [-3.54, -6.93, 15.13], [-0.7, -7.74, 15.16], [-7.05, -3.26, 15.16], [1.88, -4.09, 16.39], [-1.62, -0.41, 16.39], [-0.94, -3.26, 16.42], [-0.24, -6.12, 16.4], [2.58, -6.93, 16.39], [-3.76, -2.43, 16.4], [-3.06, -5.28, 16.39], [0.48, -8.96, 16.42], [-5.88, -4.47, 16.39], [-5.18, -7.33, 16.36], [-2.34, -8.15, 16.39], [-8.7, -3.67, 16.4], [7.05, 3.27, 11.31], [3.53, 6.96, 11.32], [4.24, 4.1, 11.31], [4.94, 1.24, 11.3], [0.7, 7.76, 11.31], [1.43, 4.9, 11.32], [2.12, 2.04, 11.3], [-1.39, 5.72, 11.3], [-0.69, 2.85, 11.31], [2.81, 9.8, 11.29], [-4.22, 6.54, 11.3], [-3.51, 3.7, 11.3], [-2.35, 2.46, 12.74], [4.0, 8.57, 12.73], [4.7, 5.73, 12.74], [5.42, 2.86, 12.74], [1.19, 9.4, 12.72], [1.89, 6.54, 12.75], [2.6, 3.69, 12.74], [-0.93, 7.35, 12.73], [-0.22, 4.51, 12.74], [0.49, 1.64, 12.74], [3.3, 0.83, 12.73], [-3.06, 5.32, 12.73], [5.88, 4.49, 13.91], [2.36, 8.16, 13.92], [3.06, 5.31, 13.93], [3.77, 2.45, 13.92], [6.59, 1.64, 13.92], [0.24, 6.13, 13.92], [0.95, 3.27, 13.92], [-2.58, 6.95, 13.91], [-1.88, 4.1, 13.91], [-1.16, 1.22, 13.91], [-5.4, 7.76, 13.92], [-4.7, 4.91, 13.92], [-3.52, 3.67, 15.13], [-7.05, 7.34, 15.15], [3.54, 6.93, 15.16], [4.23, 4.08, 15.15], [7.07, 3.28, 15.13], [0.71, 7.76, 15.16], [1.41, 4.9, 15.16], [4.95, 1.24, 15.16], [-1.41, 5.73, 15.15], [-0.71, 2.86, 15.13], [2.12, 2.04, 15.16], [-4.23, 6.53, 15.16], [4.7, 5.7, 16.39], [1.2, 9.38, 16.39], [1.89, 6.53, 16.42], [2.58, 3.67, 16.4], [5.41, 2.85, 16.39], [-0.94, 7.36, 16.4], [-0.24, 4.51, 16.39], [3.3, 0.82, 16.42], [-3.06, 5.32, 16.39], [-2.35, 2.45, 16.36], [0.48, 1.63, 16.39], [-5.87, 6.12, 16.4], [-6.64, -18.02, 0.75], [-7.93, -15.51, 0.75], [-9.3, -13.11, 1.12], [-3.87, -18.04, 1.11], [-5.19, -15.56, 0.93], [-6.6, -13.08, 1.1], [-0.99, -17.84, 1.12], [-2.37, -15.51, 1.12], [-3.78, -13.07, 1.21], [-5.25, -10.59, 0.93], [0.42, -15.44, 0.75], [-0.92, -13.04, 0.93], [-2.38, -10.62, 1.1], [-10.82, -13.94, 3.36], [-5.22, -18.77, 3.38], [-6.64, -16.36, 3.24], [-8.02, -13.94, 3.39], [-2.38, -18.78, 3.38], [-3.83, -16.35, 3.37], [-5.23, -13.94, 3.4], [-6.6, -11.45, 3.34], [-0.95, -16.34, 3.38], [-2.35, -13.9, 3.38], [-3.8, -11.43, 3.37], [1.87, -16.34, 3.23], [0.46, -13.93, 3.22], [-9.43, -14.82, 5.66], [-10.81, -12.32, 5.66], [-5.3, -17.15, 5.7], [-6.68, -14.77, 5.73], [-8.02, -12.32, 5.67], [-2.41, -17.18, 5.66], [-3.81, -14.72, 5.67], [-5.19, -12.29, 5.66], [0.47, -17.2, 5.62], [-0.96, -14.75, 5.64], [-2.37, -12.3, 5.67], [3.3, -17.18, 5.64], [-8.09, -17.26, 5.52], [-9.32, -13.35, 7.94], [-4.0, -17.93, 7.95], [-5.27, -15.38, 7.97], [-6.58, -12.96, 7.96], [-1.01, -17.99, 7.92], [-2.46, -15.62, 7.97], [-3.75, -13.07, 8.02], [-5.05, -10.59, 7.94], [0.5, -15.64, 7.86], [-0.97, -13.28, 7.96], [-2.26, -10.68, 7.95], [-7.64, -16.62, 8.02], [-7.48, -15.47, 10.32], [-8.2, -12.63, 10.28], [-4.68, -16.32, 10.33], [-5.36, -13.47, 10.3], [-6.14, -10.6, 10.31], [-1.89, -17.08, 10.3], [-2.58, -14.22, 10.3], [-3.32, -11.44, 10.3], [3.04, -15.92, 10.35], [0.22, -15.03, 10.34], [-10.36, -14.64, 10.31], [-11.08, -11.85, 10.3], [-3.82, -8.24, 0.75], [-5.11, -5.72, 0.75], [-6.48, -3.3, 1.11], [-1.05, -8.26, 1.1], [-2.36, -5.78, 0.92], [-3.77, -3.28, 1.09], [1.83, -8.05, 1.11], [0.47, -5.71, 1.1], [-0.95, -3.27, 1.2], [-2.42, -0.8, 0.92], [3.24, -5.65, 0.75], [1.91, -3.25, 0.93], [0.46, -0.83, 1.11], [-8.02, -4.12, 3.34], [-2.4, -9.0, 3.35], [-3.8, -6.56, 3.21], [-5.2, -4.13, 3.36], [0.44, -9.02, 3.35], [-0.99, -6.56, 3.32], [-2.39, -4.13, 3.37], [-3.77, -1.65, 3.34], [1.87, -6.56, 3.36], [0.48, -4.11, 3.37], [-0.96, -1.65, 3.38], [4.68, -6.56, 3.2], [3.28, -4.14, 3.21], [-6.64, -4.94, 5.61], [-8.04, -2.47, 5.66], [-2.39, -7.37, 5.6], [-3.8, -4.94, 5.62], [-5.21, -2.49, 5.64], [0.43, -7.42, 5.62], [-0.98, -4.94, 5.66], [-2.36, -2.5, 5.67], [3.28, -7.47, 5.6], [1.83, -4.99, 5.62], [0.46, -2.52, 5.69], [6.12, -7.37, 5.67], [-5.21, -7.39, 5.54], [-5.28, -5.76, 7.84], [-6.61, -3.32, 7.92], [-1.04, -8.21, 7.9], [-2.52, -5.65, 7.94], [-3.8, -3.19, 7.95], [1.75, -8.33, 7.91], [0.3, -5.85, 7.96], [-0.92, -3.31, 8.01], [-2.2, -0.82, 7.94], [3.07, -6.05, 7.85], [1.95, -3.54, 7.97], [0.63, -0.94, 7.97], [-3.79, -8.13, 7.83], [-4.65, -5.7, 10.34], [-5.38, -2.84, 10.29], [-1.85, -6.53, 10.31], [-2.54, -3.68, 10.29], [-3.31, -0.81, 10.31], [0.94, -7.29, 10.28], [0.25, -4.44, 10.29], [-0.5, -1.65, 10.3], [5.87, -6.1, 10.21], [3.08, -5.22, 10.32], [-7.53, -4.86, 10.3], [-8.26, -2.06, 10.29], [-0.99, 1.54, 0.75], [-2.28, 4.06, 0.75], [-3.66, 6.47, 1.1], [1.79, 1.52, 1.11], [0.47, 4.0, 0.92], [-0.95, 6.49, 1.09], [4.66, 1.74, 1.12], [3.29, 4.07, 1.1], [1.87, 6.51, 1.2], [0.4, 8.98, 0.92], [6.07, 4.14, 0.75], [4.74, 6.55, 0.93], [3.27, 8.96, 1.11], [-5.19, 5.65, 3.33], [0.45, 0.78, 3.37], [-0.96, 3.2, 3.22], [-2.37, 5.62, 3.34], [3.28, 0.77, 3.38], [1.86, 3.22, 3.34], [0.45, 5.64, 3.37], [-0.95, 8.11, 3.32], [4.71, 3.24, 3.37], [3.3, 5.68, 3.38], [1.85, 8.15, 3.39], [7.51, 3.24, 3.22], [6.11, 5.67, 3.22], [-3.8, 4.8, 5.6], [-5.2, 7.27, 5.63], [0.48, 2.4, 5.62], [-0.96, 4.82, 5.62], [-2.38, 7.25, 5.62], [3.29, 2.38, 5.64], [1.87, 4.84, 5.67], [0.47, 7.27, 5.67], [6.12, 2.37, 5.62], [4.69, 4.83, 5.64], [3.28, 7.28, 5.66], [8.94, 2.4, 5.63], [-2.36, 2.37, 5.55], [-2.42, 3.97, 7.83], [-3.79, 6.36, 7.91], [1.89, 1.53, 7.91], [0.35, 4.11, 7.93], [-0.95, 6.58, 7.94], [4.7, 1.57, 7.92], [3.19, 3.95, 7.96], [1.87, 6.48, 8.01], [0.66, 9.04, 7.95], [6.12, 3.95, 7.85], [4.67, 6.32, 7.95], [3.39, 8.88, 7.96], [-0.89, 1.61, 7.84], [-1.83, 4.09, 10.34], [-2.55, 6.96, 10.28], [0.97, 3.26, 10.31], [0.28, 6.12, 10.29], [-0.48, 9.0, 10.3], [3.75, 2.48, 10.29], [3.06, 5.35, 10.29], [2.33, 8.15, 10.3], [8.69, 3.64, 10.35], [5.87, 4.54, 10.34], [-4.7, 4.92, 10.31], [-5.42, 7.72, 10.29]]}, "run_times": ["search for forms and paths on the learned potential PET-MAD, 2 runs (482 to 484 atoms): 847 to 6,136 s each on 60 vCPUs (Intel Xeon).", "r²SCAN relaxations of forms, paths and saddles in the DFT code, 16 runs (482 to 484 atoms): 426 to 5,038 s each on 32 vCPUs (AMD EPYC, Intel Xeon).", "search for forms and paths on the learned potential PET-MAD, 6 runs (482 to 484 atoms): 2 to 107 s each on 32 vCPUs (AMD EPYC, Intel Xeon).", "r²SCAN single point, with a search for lower electronic states, in the DFT code, 18 runs (482 to 484 atoms): 120 to 159 s each on one H100.", "PBEsol stresses of the perfect crystal, for its lattice, in the DFT code (1 atoms): 4 s on 16 vCPUs (AMD EPYC).", "PBEsol single point, with a search for lower electronic states, in the DFT code, 7 runs (482 to 484 atoms): 52 to 66 s each on one H100.", "RPBE stresses of the perfect crystal, for its lattice, in the DFT code (1 atoms): 4 s on 16 vCPUs (AMD EPYC).", "RPBE single point, with a search for lower electronic states, in the DFT code, 7 runs (482 to 484 atoms): 65 to 85 s each on one H100.", "search for forms and paths on the learned potential PET-MAD, 6 runs (107 to 109 atoms): 4 to 695 s each on 8 vCPUs (AMD EPYC, Intel Xeon).", "r²SCAN relaxations of forms, paths and saddles in the DFT code, 4 runs (107 to 109 atoms): 72 to 145 s each on 8 vCPUs (AMD EPYC).", "r²SCAN single point, with a search for lower electronic states, in the DFT code, 4 runs (107 to 109 atoms): 13 to 14 s each on one H200.", "PBEsol single point, with a search for lower electronic states, in the DFT code, 4 runs (107 to 109 atoms): 14 to 17 s each on one H200.", "RPBE single point, with a search for lower electronic states, in the DFT code, 4 runs (107 to 109 atoms): 15 to 21 s each on one H200.", "r²SCAN single point, with a search for lower electronic states, in the DFT code (108 atoms): 138 s on 8 vCPUs (AMD EPYC).", "PBEsol single point, with a search for lower electronic states, in the DFT code (108 atoms): 62 s on 8 vCPUs (AMD EPYC).", "RPBE single point, with a search for lower electronic states, in the DFT code (108 atoms): 65 s on 8 vCPUs (AMD EPYC)."]}